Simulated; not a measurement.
{"property": "migration barrier, by several methods", "host": "SiGe", "host_structure": "ordered zinc-blende", "defect": "interstitial Sn", "charge": 2, "unpaired_electrons": 0, "definition": "The highest point of the lowest path that was found on which the guest can travel without end in at least one direction, counted from the defect's lowest form (a form is a relaxed local minimum), at a fixed charge and spin. As for diffusion in equilibrium, the path needn't pass through that form, though a guest that starts there has to get out of it first. The guest may take a host atom's site while that atom stays beside it (within 3.3 Å for the lowest form, unless the path has a lower one, and about 4.7 Å on the way, or 0.3 Å more in the larger cell). It leaves out the energy to form the defect, and any trapping at others. That path is r²SCAN's, for travel in all three dimensions. A rough first look in r²SCAN tried the charges +4, +2 and 0, and set aside +4, for which it had no lowest form that held its carriers. This one was taken as the lowest of the rest over part of the gap. It needn't be the stable one at a given Fermi level.", "in_every_method": "The structures are r²SCAN's, in fixed supercells on the host's r²SCAN lattice, and the other methods' values are at those. A method shares the doubts of those that it builds on. There is no zero-point, thermal or spin–orbit term, and the two functionals have no added dispersion term. The values are for supercells with no spin polarisation, and a state with opposite moments on two parts of the defect can be lower. A charged cell has a uniform background, and no correction, which would nearly cancel in a barrier.", "check_against_measurements": "The measured barriers were of guests and vacancies, mostly in silicon, all under 2.1 eV, and none of a halogen. RPA+ and CCSD(T) came no nearer than r²SCAN. The search can miss a lower form or path, which no later method would mend, and a measured barrier can include trapping or be along a harder direction.", "methods": [{"method": "r²SCAN", "program": "dft", "how": "Plane-wave PAW DFT, on the host's r²SCAN lattice, with the supercell fixed and all atoms free. Forms were relaxed from many starts and joined by climbing-image elastic bands, in r²SCAN at 420 eV, in 64 sites with 2×2×2 k-points. The search then went on from its low forms and hops in 216 sites with one mean-value k-point. In all it took 256 relaxations and 214 bands in r²SCAN. r²SCAN's barrier is from single points on the deciding structures, at 520 eV with 2×2×2 k-points. Those runs were made earlier, and aren't among the times below.", "known_error": "It missed 20 measured barriers in covalent semiconductors by 0.11 eV on average (at worst 0.75 too low).", "doubts": ["Some of these results are doubtful; see the notes after them."], "barrier_eV": 1.63, "notes_on_the_results": {"doubts": ["In r²SCAN, at the highest saddle, a mostly empty level lies below the host's valence edge, so the defect may not quite hold this charge there.", "At the highest saddle the closed shell isn't the lowest electronic state. With opposite spins free to part, and no net moment, a single point is lower in r²SCAN by 0.11 eV; in HSE06, on r²SCAN's structure in the smaller cell, by 0.05 eV. At HSE06's own highest saddle no such fall was found. In r²SCAN a state with two unpaired electrons is 0.13 eV lower than the closed shell. The barrier as calculated is the closed shell's, and so may be too high, though another hop, which wasn't tested, could limit its fall. That was in the earlier runs, in which HSE06 also relaxed the structures."]}}, {"method": "HSE06", "program": "dft", "how": "r²SCAN's value, plus the change from r²SCAN to HSE06 in self-consistent single points, in 64 sites at 520 eV with 2×2×2 k-points.", "known_error": "It missed 20 measured barriers in covalent semiconductors by 0.14 eV on average (at worst 0.76 too low).", "barrier_eV": 1.72}, {"method": "RPA+ on r²SCAN's orbitals", "program": "dft", "how": "r²SCAN's value, plus the change from r²SCAN to exact exchange with random-phase correlation and a local short-range correction, evaluated once on r²SCAN's orbitals. That is for the whole cell of 64 sites at 500 eV, without the cores' correlation, at the one k-point (½, ½, ½).", "known_error": "It missed 19 measured barriers in covalent semiconductors by 0.11 eV on average (at worst 0.78 too low). Another k-point moved its change by up to 0.24 eV in a test with a small gap, and by 0.03 or less in four others.", "doubts": ["Some of these results are doubtful; see the notes after them."], "barrier_eV": 1.56, "each_run_with_its_scf": ["15.8 minutes on 32 vCPUs, with 18 GiB", "15.3 minutes on 32 vCPUs, with 18 GiB"], "notes_on_the_results": {"doubts": ["r²SCAN's gap at that k-point is only 0.16 eV in one structure, and the RPA is unsure at small gaps."]}}, {"method": "RPA+ on HSE06's orbitals", "program": "dft", "how": "HSE06's value, plus the change from HSE06 to exact exchange with random-phase correlation and a local short-range correction, evaluated once on HSE06's orbitals. That is for the whole cell of 64 sites at 500 eV, without the cores' correlation, at the one k-point (½, ½, 0).", "known_error": "It missed 20 measured barriers in covalent semiconductors by 0.11 eV on average (at worst 0.77 too low). Other k-points moved its change by up to 0.05 eV in five hops in Si and Ge.", "doubts": ["Some of these results are doubtful; see the notes after them."], "barrier_eV": 1.63, "each_run_with_its_scf": ["18.3 minutes on 32 vCPUs, with 24 GiB", "18.9 minutes on 32 vCPUs, with 24 GiB"], "notes_on_the_results": {"doubts": ["HSE06's gap at that k-point is only 0.46 eV in one structure, and the RPA is unsure at small gaps.", "The program warned of gap_may_close, as given below."]}}, {"method": "CCSD(T) embedded in RPA+", "program": "dft", "how": "The value in RPA+ on HSE06's orbitals, plus the change when coupled cluster with singles, doubles and perturbative triples replaces it for a region around the defect, in the same cell and at the same k-point. It keeps about 8 to 11 virtual natural orbitals for each occupied one, with an MP2 correction for more. The rest of the crystal stays in RPA+.", "known_error": "It missed 20 measured barriers in covalent semiconductors by 0.11 eV on average (at worst 0.73 too low). A larger region or more virtual orbitals moved it by up to 0.03 eV in five simple closed-shell hops.", "why_null": "It wasn't run, since a region of whole shells, with all the nearest neighbours of the atoms that change, would have over about 48 occupied orbitals, the limit that was set for these machines' memory.", "barrier_eV": null}], "warnings_in_those_runs": {"gap_may_close": "In an SCF for embedding: The band gap may be spurious or overestimated because this calculation uses exact exchange with too few k-points."}, "structures": {"about": "r²SCAN's places in the smaller cell, in Å, of the atoms near the change, at the minimum and then at the saddle, where like atoms are paired by nearness. The saddle needn't lie beside the minimum, so the arrows needn't show a single hop, and an atom's periodic image may be nearer to the guest than the place that is shown.", "unit_cell_ang": [[5.545, 0.0, 0.0], [0.0, 5.545, 0.0], [0.0, 0.0, 5.545]], "supercell_ang": [[0.0, 0.0, 11.09], [11.09, 0.0, 0.0], [0.0, 11.09, 0.0]], "atoms": ["Sn 0.00 0.00 0.00 → 1.51 1.64 1.41", "Si 1.32 1.62 1.62 → -0.20 0.03 -0.02", "Ge -1.57 1.52 1.52 → -0.84 0.80 2.26", "Si 2.60 2.93 0.16 → 2.81 3.14 -0.09", "Si 2.60 0.15 2.93 → 2.71 0.05 3.01", "Ge 1.44 -1.48 -1.48 → 1.27 -1.32 -1.32", "Ge -1.65 1.61 -1.37 → -1.58 1.53 -1.28", "Si -0.11 2.99 2.99 → -0.20 3.08 3.03", "Si -3.04 0.09 3.00 → -3.09 0.08 2.98", "Si -3.04 3.00 0.09 → -2.93 2.90 0.16", "Ge -1.65 -1.37 1.61 → -1.67 -1.47 1.45", "Ge -1.57 1.53 4.39 → -1.67 1.60 4.52", "Ge -4.43 1.53 1.54 → -4.35 1.53 1.53", "Ge -1.57 4.39 1.53 → -1.58 4.33 1.52"]}, "run_times": ["r²SCAN single point, in the DFT code, 2 runs (65 atoms): 27 to 32 s each on 16 vCPUs (AMD EPYC).", "HSE06 single point, in the DFT code, 2 runs (65 atoms): 131 to 149 s each on 16 vCPUs (AMD EPYC).", "RPA+ single point on r²SCAN's orbitals, in the DFT code, 4 runs (65 atoms): 885 to 1,127 s each on 32 vCPUs (AMD EPYC).", "RPA+ single point on HSE06's orbitals, in the DFT code, 2 runs (65 atoms): 1,101 to 1,138 s each on 32 vCPUs (AMD EPYC)."]}